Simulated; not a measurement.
{"material": "Cmcm SrSn(111) on I4/mmm Ba₂HfS₄(110)", "family": "metals on semiconductors and insulators", "design": {"substrate": "Ba2HfS4", "film": "SrSn", "fit": 1}, "method": "One abrupt interface between two stoichiometric slabs in vacuum, at 0 K, with the film strained to the substrate. Indices are on the axes of each space group's standard setting. Each crystal was relaxed beforehand in r²SCAN+rVV10 in VASP. The learned potential PET-MAD ranked its faces and endings, and with D3 chose the arrangement, and but for magnetic metals and some other magnets set the film's thinning and inner displacements and each slab's far face, which DFT holds as they are. r²SCAN+rVV10 in our DFT code (PAW, 480 eV, dipole correction) relaxed up to 6 Å on each side of the interface, and the same atoms of each slab alone, for up to three pairs of endings. The values are those of the pair with the highest work of separation less the cost of its two cuts, which is the potential's less what the bare slabs gain in DFT. Band edges are those of the unstrained bulk crystals in HSE06, plus any spin–orbit shift from r²SCAN in VASP, lined up by the atoms' potentials in each slab's middle, and followed to the interface along any field there.", "check_against_measurements": {"summary": "The barriers were compared with published measurements on 249 pairs, whatever face was measured and with a pair's two barriers related by its measured gap, and were 0.45 eV off for electrons and 0.53 for holes (root mean square), with the largest misses on wide gaps. Their differences between two substrates under one metal beat predicting none, though for electrons only narrowly without the gaps of over 5 eV, but those between two metals on one substrate didn't: they were 0.44 eV off against 0.38, though 70% of those measured at 0.2 eV or more had the right sign. The works were compared with those of 62 pairs, mostly from liquid drops on ceramics or glass and then raised by 28% (the median by which the solid metals' calculated surface energies exceed their liquids' measured surface tensions), and were 0.76 J/m² too high on average, most of all on nitrides, SiC and diamond, and their differences were worse than predicting none (1.04 against 0.54 J/m²). The dipole is unchecked. Where two metals' barriers were calculated to differ by 0.65 eV or more, the measured difference was typically a third of that, so a ranking of metals is the calculation's, and may not hold in real contacts. The 25 electron barriers that were calculated at 0.6 eV or less, with 1.5 eV or more for holes, were 0.5 eV too low on average. About a fifth of the library was added after this comparison: most of its magnets, ordered alloys and semimetals, every crystal of over 24 atoms, and those with Pr, Nd or a noble gas. Eleven electron barriers with those metals, seven of them Cr's, were then 0.77 eV off, or 0.43 without Cr on BN, which was 2.2 eV too low. Three more were stopped unfinished.", "properties": {"electron barrier": {"bar": "missed, with an error in a change of substrate of 0.63 eV, against a bar of 0.40 and 1.31 for predicting no change", "least_change_taken_as_resolved": "0.65 eV"}, "hole barrier": {"bar": "missed, with an error in a change of substrate of 0.80 eV, against a bar of 0.40 and 1.71 for predicting no change", "least_change_taken_as_resolved": "0.8 eV"}}, "failed": {"a barrier's change between two metals on one substrate": "an error of 0.44 eV, against a bar of 0.40 and 0.38 for predicting no change", "work of separation": "an error in a change of 1.04 J/m², against a bar of 0.45 and 0.54 for predicting no change"}}, "known_limit": "Against measurements of liquid metals on crystals with a gap, this method's works of separation did worse than predicting no change. They are those of ideal, clean faces, and can be many times the measured ones, above all on diamond, SiC and nitrides. Our DFT code often warns that a k-mesh, which is shifted off Γ, lacks the crystal's symmetry. For 107 bulk crystals with that warning, the HSE06 gaps were within 0.1 eV of VASP's. Its effect on the slabs is untested.", "warnings": ["Nothing tests how far the two crystals would react in time, or whether this interface could be grown. Other faces, endings or oxygen contents can give very different values."], "caution": "Some of these results are doubtful; see the notes after them.", "substrate": {"formula": "Ba2HfS4", "space_group": "I4/mmm", "lattice_lengths_A": [4.922, 4.922, 15.737], "face": "(110)", "cells_in_the_ending": 1, "outer_planes_before_relaxing": "S, Ba₂HfS₂ at 1.7 Å (the cut goes through a plane of S₂, and leaves it partly filled, with S)", "on_the_relaxed_bare_face": "each element's outermost atom lies at a depth of 0.0 Å for S, 1.5 Å for Hf and 1.7 Å for Ba", "hse06_gap_eV": 1.62, "r2scan_rvv10_gap_without_spin_orbit_coupling_eV": 1.15, "spin_orbit_coupling_included": true, "bare_ionisation_energy_eV": 6.26, "bare_electron_affinity_eV": 4.64}, "film": {"formula": "SrSn", "space_group": "Cmcm", "lattice_lengths_A": [5.071, 12.067, 4.5], "face": "(111)", "cells_in_the_ending": 1, "outer_planes_before_relaxing": "SrSn, SrSn at 1.0 Å", "on_the_relaxed_bare_face": "each element's outermost atom lies at a depth of 0.0 Å for Sn and 0.1 Å for Sr", "note": "The lattice lengths are the unstrained crystal's, and the bare levels the strained film's.", "bare_work_function_eV": 3.45}, "fit": "4 cells of SrSn(111) on 3 of Ba₂HfS₄(110), with [10-1] along [3-3-1], in 164.3 Å² and 211 atoms; the film is strained by +0.3% and −3.6% in the plane and +0.7% along its normal", "values": {"electron_barrier_eV": -0.5, "hole_barrier_eV": 2.12, "work_of_separation_J_per_m2": 0.73, "shortest_distance_across_A": 2.52, "interface_dipole_eV": -0.69}, "standard_errors": {"electron_barrier_eV": 0.5, "hole_barrier_eV": 0.5, "interface_dipole_eV": 0.5}, "definitions": {"electron_barrier_eV": "The substrate's conduction edge less the Fermi level.", "hole_barrier_eV": "The Fermi level less the substrate's valence edge.", "work_of_separation_J_per_m2": "The energy to part the interface into two relaxed slabs, with the film still strained.", "shortest_distance_across_A": "The shortest distance between an atom of the substrate and one of the film.", "interface_dipole_eV": "How far joining raises the film's levels against the substrate's, from where a common vacuum level puts them.", "standard_errors": "Rough allowances for tied endings, a field in a slab, charge in r²SCAN's bands or a semimetal's gap on the k-mesh. They aren't statistical, and leave out the method's own error."}, "search": ["the learned potential PET-MAD, with D3's dispersion, relaxed 32 placings, and has a work of separation of 0.79 J/m² for this one", "Ba₂HfS₄ ends, before relaxing and in one cell of its face, in S, Ba₂HfS₂ at 1.7 Å (the cut goes through a plane of S₂, and leaves it partly filled, with S)", "SrSn ends, before relaxing and in one cell of its face, in SrSn, SrSn at 1.0 Å"], "other_endings": [], "bonding": "shortest distance across 2.52 Å (Sn–S, the film's atom first); contacts within 1.17 times their covalent radii and 0.7 Å of both atoms' shortest: Sn–S 0.6 per nm² at 2.52 Å, Sr–S 5.5 per nm² at 2.82–3.19 Å, Sn–Hf 0.6 per nm² at 3.11 Å, Sn–Ba 2.4 per nm² at 3.62–4.10 Å", "structure": {"cell_A": [[-10.441, -7.869, 0.0], [10.441, -7.869, 0.0], [0.0, 0.0, 50.4]], "symbols": "S Ba Ba Hf S S S S Ba Ba Hf S S S S Ba Ba Hf S S S S Ba Ba Hf S S S S Ba Ba Hf S S S S Ba Ba Hf S S S S Ba Ba Hf S S S S Ba Ba Hf S S S S Ba Ba Hf S S S S Ba Ba Hf S S S S Ba Ba Hf S S S S Ba Ba Hf S S S S Ba Ba Hf S S S S Ba Ba Hf S S S S Ba Ba Hf S S S S Ba Ba Hf S S S S Ba Ba Hf S S S S Ba Ba Hf S S S S Ba Ba Hf S S S S Ba Ba Hf S S S S Ba Ba Hf S S S Sn Sr Sr Sn Sn Sr Sr Sn Sn Sr Sr Sn Sn Sr Sr Sn Sn Sr Sr Sn Sn Sr Sr Sn Sn Sr Sr Sn Sn Sr Sr Sn Sn Sr Sr Sn Sn Sr Sr Sn Sn Sr Sr Sn Sn Sr Sr Sn Sn Sr Sr Sn Sn Sr Sr Sn Sn Sr Sr Sn Sn Sr Sr Sn", "substrate_atoms": 147, "positions_from_the_learned_potential_A": [[1.36, -7.87, 7.09], [7.08, -10.2, 8.83], [0.12, -5.54, 8.82], [-3.74, -7.87, 8.55], [-3.27, -5.42, 8.63], [0.21, -2.45, 8.62], [-1.57, -7.87, 10.14], [1.93, -7.88, 10.54], [0.08, -2.22, 12.13], [-3.41, -5.65, 12.12], [-0.05, -7.87, 12.05], [0.02, -5.3, 12.1], [6.98, -10.45, 12.11], [1.74, -7.87, 13.82], [-1.74, -7.87, 13.82], [6.96, -10.11, 15.56], [0.0, -5.63, 15.56], [-3.48, -7.87, 15.56], [-3.48, -5.31, 15.56], [-0.0, -2.56, 15.56], [-1.74, -7.87, 17.3], [1.74, -7.87, 17.3], [-0.0, -2.24, 19.04], [-3.48, -5.63, 19.04], [-0.0, -7.87, 19.04], [-0.0, -5.31, 19.04], [6.96, -10.43, 19.04], [1.74, -7.87, 20.78], [-1.74, -7.87, 20.78], [6.96, -10.11, 22.52], [0.0, -5.63, 22.52], [-3.48, -7.87, 22.52], [-3.48, -5.31, 22.52], [-0.0, -2.56, 22.52], [-1.74, -7.87, 24.26], [1.74, -7.87, 24.26], [0.02, -2.17, 25.9], [-3.41, -5.62, 25.7], [-0.01, -7.84, 25.98], [0.1, -5.27, 25.98], [6.97, -10.47, 26.05], [1.84, -7.93, 27.74], [-1.75, -7.71, 27.75], [7.13, -10.12, 29.38], [0.05, -5.57, 29.13], [-3.68, -8.06, 29.46], [-2.67, -6.18, 30.66], [0.08, -2.5, 29.63], [0.8, -7.95, 30.97], [8.32, -7.87, 7.09], [-6.84, -10.2, 8.83], [7.08, -5.54, 8.82], [3.22, -7.87, 8.55], [3.69, -5.42, 8.63], [-3.27, -10.32, 8.62], [5.4, -7.87, 10.14], [8.89, -7.88, 10.54], [-3.4, -10.09, 12.13], [3.55, -5.65, 12.12], [6.91, -7.87, 12.05], [6.98, -5.3, 12.1], [-6.95, -10.45, 12.11], [8.7, -7.87, 13.82], [5.22, -7.87, 13.82], [-6.96, -10.11, 15.56], [6.96, -5.63, 15.56], [3.48, -7.87, 15.56], [3.48, -5.31, 15.56], [-3.48, -10.43, 15.56], [5.22, -7.87, 17.3], [8.7, -7.87, 17.3], [-3.48, -10.11, 19.04], [3.48, -5.63, 19.04], [6.96, -7.87, 19.04], [6.96, -5.31, 19.04], [-6.96, -10.43, 19.04], [8.7, -7.87, 20.78], [5.22, -7.87, 20.78], [-6.96, -10.11, 22.52], [6.96, -5.63, 22.52], [3.48, -7.87, 22.52], [3.48, -5.31, 22.52], [-3.48, -10.43, 22.52], [5.22, -7.87, 24.26], [8.7, -7.87, 24.26], [-3.5, -10.1, 25.79], [3.55, -5.67, 25.87], [6.95, -7.93, 26.07], [6.92, -5.35, 25.97], [-6.85, -10.37, 26.07], [8.83, -7.92, 27.71], [5.24, -7.99, 27.96], [-7.03, -10.31, 29.16], [7.13, -5.57, 29.08], [3.29, -7.93, 29.72], [3.83, -5.5, 29.8], [-3.48, -10.42, 28.94], [8.29, -7.74, 31.09], [-5.6, -7.87, 7.09], [0.12, -10.2, 8.83], [-6.84, -5.54, 8.82], [10.18, -7.87, 8.55], [0.21, -13.29, 8.63], [3.69, -10.32, 8.62], [-8.53, -7.87, 10.14], [-5.03, -7.88, 10.54], [3.56, -10.09, 12.13], [0.07, -13.52, 12.12], [-7.01, -7.87, 12.05], [-6.94, -5.3, 12.1], [0.01, -10.45, 12.11], [-5.22, -7.87, 13.82], [-8.7, -7.87, 13.82], [-0.0, -10.11, 15.56], [-6.96, -5.63, 15.56], [0.0, 0.0, 15.56], [-0.0, -13.18, 15.56], [3.48, -10.43, 15.56], [-8.7, -7.87, 17.3], [-5.22, -7.87, 17.3], [3.48, -10.11, 19.04], [0.0, -13.5, 19.04], [-6.96, -7.87, 19.04], [-6.96, -5.31, 19.04], [-0.0, -10.43, 19.04], [-5.22, -7.87, 20.78], [-8.7, -7.87, 20.78], [-0.0, -10.11, 22.52], [-6.96, -5.63, 22.52], [0.0, 0.0, 22.52], [-0.0, -13.18, 22.52], [3.48, -10.43, 22.52], [-8.7, -7.87, 24.26], [-5.22, -7.87, 24.26], [3.51, -10.07, 25.83], [-0.01, -13.55, 25.9], [-7.0, -7.78, 26.04], [3.3, -13.11, 25.98], [-0.03, -10.42, 25.94], [-5.14, -7.27, 27.72], [-8.66, -7.93, 27.9], [-0.23, -10.18, 28.97], [-7.27, -5.58, 29.41], [-0.04, -15.63, 29.73], [0.02, -13.15, 29.39], [3.7, -10.35, 30.06], [-5.6, -8.32, 30.96], [-7.97, -9.09, 43.31], [-5.81, -6.58, 43.16], [-4.87, -10.45, 42.48], [2.51, -3.92, 42.32], [-4.64, -7.74, 40.11], [-7.72, -9.12, 39.89], [3.74, -5.08, 39.18], [-4.55, -10.42, 38.99], [-6.54, -10.22, 36.81], [-4.3, -7.74, 36.68], [-8.6, -7.62, 35.79], [4.07, -5.04, 35.69], [-3.0, -8.92, 33.74], [-6.1, -10.1, 33.31], [-0.14, -2.31, 32.55], [-8.58, -7.7, 32.3], [-2.75, -5.16, 43.31], [-0.59, -2.65, 43.16], [0.35, -6.52, 42.48], [-2.72, -7.85, 42.32], [0.58, -3.8, 40.11], [-2.5, -5.18, 39.89], [-1.48, -9.02, 39.18], [0.67, -6.48, 38.99], [-1.27, -6.33, 36.82], [0.87, -3.78, 36.6], [-3.31, -3.75, 36.04], [-1.04, -9.05, 35.83], [2.15, -4.83, 33.5], [-0.93, -6.36, 33.16], [-4.88, -6.28, 32.77], [-3.09, -3.6, 32.78], [-2.75, -13.02, 43.31], [-0.59, -10.52, 43.16], [0.35, -14.39, 42.48], [7.73, -7.85, 42.32], [0.58, -11.67, 40.11], [-2.5, -13.05, 39.89], [-1.48, -1.15, 39.18], [0.67, -14.35, 38.99], [-1.28, -14.15, 36.85], [0.96, -11.69, 36.65], [-3.31, -11.55, 35.95], [-1.22, -1.1, 35.71], [2.22, -12.93, 33.37], [-1.03, -14.08, 33.27], [5.31, -6.0, 32.51], [-2.88, -11.44, 32.48], [2.47, -9.09, 43.31], [4.63, -6.58, 43.16], [5.58, -10.45, 42.48], [2.51, -11.79, 42.32], [5.8, -7.74, 40.11], [2.72, -9.12, 39.89], [-6.7, -5.08, 39.18], [5.9, -10.42, 38.99], [3.99, -10.24, 36.73], [6.08, -7.64, 36.72], [1.92, -7.58, 36.01], [-6.39, -5.13, 35.72], [7.09, -8.84, 33.81], [4.27, -10.4, 33.01], [0.2, -10.18, 32.88], [2.55, -7.63, 32.79]], "relaxed_positions_A": [[1.36, -7.87, 7.09], [7.08, -10.2, 8.83], [0.12, -5.54, 8.82], [-3.74, -7.87, 8.55], [-3.27, -5.42, 8.63], [0.21, -2.45, 8.62], [-1.57, -7.87, 10.14], [1.93, -7.88, 10.54], [0.08, -2.22, 12.13], [-3.41, -5.65, 12.12], [-0.05, -7.87, 12.05], [0.02, -5.3, 12.1], [6.98, -10.45, 12.11], [1.74, -7.87, 13.82], [-1.74, -7.87, 13.82], [6.96, -10.11, 15.56], [0.0, -5.63, 15.56], [-3.48, -7.87, 15.56], [-3.48, -5.31, 15.56], [0.0, -2.56, 15.56], [-1.74, -7.87, 17.3], [1.74, -7.87, 17.3], [0.0, -2.24, 19.04], [-3.48, -5.63, 19.04], [0.0, -7.87, 19.04], [0.0, -5.31, 19.04], [6.96, -10.43, 19.04], [1.74, -7.87, 20.78], [-1.74, -7.87, 20.78], [6.96, -10.11, 22.52], [0.0, -5.63, 22.52], [-3.48, -7.87, 22.52], [-3.48, -5.31, 22.52], [0.0, -2.56, 22.52], [-1.74, -7.87, 24.26], [1.74, -7.87, 24.26], [0.03, -2.14, 25.92], [-3.41, -5.63, 25.71], [-0.0, -7.84, 25.96], [0.13, -5.26, 25.98], [6.98, -10.47, 26.04], [1.84, -7.94, 27.71], [-1.73, -7.67, 27.75], [7.1, -10.13, 29.38], [0.09, -5.56, 29.14], [-3.63, -8.02, 29.43], [-2.65, -6.13, 30.66], [0.09, -2.49, 29.63], [0.84, -8.0, 30.96], [8.32, -7.87, 7.09], [-6.84, -10.2, 8.83], [7.08, -5.54, 8.82], [3.22, -7.87, 8.55], [3.69, -5.42, 8.63], [-3.27, -10.32, 8.62], [5.4, -7.87, 10.14], [8.89, -7.88, 10.54], [-3.4, -10.09, 12.13], [3.55, -5.65, 12.12], [6.91, -7.87, 12.05], [6.98, -5.3, 12.1], [-6.95, -10.45, 12.11], [8.7, -7.87, 13.82], [5.22, -7.87, 13.82], [-6.96, -10.11, 15.56], [6.96, -5.63, 15.56], [3.48, -7.87, 15.56], [3.48, -5.31, 15.56], [-3.48, -10.43, 15.56], [5.22, -7.87, 17.3], [8.7, -7.87, 17.3], [-3.48, -10.11, 19.04], [3.48, -5.63, 19.04], [6.96, -7.87, 19.04], [6.96, -5.31, 19.04], [-6.96, -10.43, 19.04], [8.7, -7.87, 20.78], [5.22, -7.87, 20.78], [-6.96, -10.11, 22.52], [6.96, -5.63, 22.52], [3.48, -7.87, 22.52], [3.48, -5.31, 22.52], [-3.48, -10.43, 22.52], [5.22, -7.87, 24.26], [8.7, -7.87, 24.26], [-3.5, -10.07, 25.82], [3.56, -5.68, 25.89], [6.97, -7.9, 26.06], [6.93, -5.33, 25.95], [-6.84, -10.38, 26.08], [8.83, -7.9, 27.71], [5.25, -7.96, 27.95], [-7.03, -10.27, 29.19], [7.14, -5.54, 29.09], [3.29, -7.94, 29.64], [3.79, -5.5, 29.77], [-3.41, -10.39, 28.95], [8.25, -7.71, 31.05], [-5.6, -7.87, 7.09], [0.12, -10.2, 8.83], [-6.84, -5.54, 8.82], [10.18, -7.87, 8.55], [0.21, -13.29, 8.63], [3.69, -10.32, 8.62], [-8.53, -7.87, 10.14], [-5.03, -7.88, 10.54], [3.56, -10.09, 12.13], [0.07, -13.52, 12.12], [-7.01, -7.87, 12.05], [-6.94, -5.3, 12.1], [0.01, -10.45, 12.11], [-5.22, -7.87, 13.82], [-8.7, -7.87, 13.82], [0.0, -10.11, 15.56], [-6.96, -5.63, 15.56], [0.0, 0.0, 15.56], [0.0, -13.18, 15.56], [3.48, -10.43, 15.56], [-8.7, -7.87, 17.3], [-5.22, -7.87, 17.3], [3.48, -10.11, 19.04], [0.0, -13.5, 19.04], [-6.96, -7.87, 19.04], [-6.96, -5.31, 19.04], [0.0, -10.43, 19.04], [-5.22, -7.87, 20.78], [-8.7, -7.87, 20.78], [0.0, -10.11, 22.52], [-6.96, -5.63, 22.52], [0.0, 0.0, 22.52], [0.0, -13.18, 22.52], [3.48, -10.43, 22.52], [-8.7, -7.87, 24.26], [-5.22, -7.87, 24.26], [3.52, -10.05, 25.85], [0.01, -13.55, 25.91], [-7.0, -7.77, 26.04], [3.3, -13.1, 25.95], [-0.04, -10.41, 25.93], [-5.14, -7.28, 27.71], [-8.66, -7.91, 27.88], [-0.23, -10.17, 28.97], [-7.25, -5.62, 29.46], [-0.04, -15.61, 29.76], [0.06, -13.14, 29.38], [3.76, -10.34, 30.01], [-5.51, -8.34, 30.96], [-8.04, -9.14, 43.35], [-5.88, -6.64, 43.21], [-4.93, -10.51, 42.52], [2.44, -3.97, 42.36], [-4.71, -7.79, 40.15], [-7.78, -9.17, 39.93], [3.67, -5.14, 39.23], [-4.61, -10.47, 39.04], [-6.57, -10.26, 36.85], [-4.32, -7.77, 36.71], [-8.63, -7.64, 35.8], [4.05, -5.07, 35.71], [-3.02, -8.9, 33.72], [-6.12, -10.11, 33.31], [-0.14, -2.31, 32.57], [-8.62, -7.68, 32.26], [-2.82, -5.21, 43.35], [-0.65, -2.7, 43.21], [0.29, -6.57, 42.52], [-2.78, -7.91, 42.36], [0.51, -3.86, 40.15], [-2.56, -5.24, 39.93], [-1.55, -9.07, 39.23], [0.61, -6.54, 39.04], [-1.3, -6.36, 36.85], [0.85, -3.83, 36.64], [-3.36, -3.77, 36.03], [-1.1, -9.08, 35.86], [2.13, -4.86, 33.52], [-0.95, -6.35, 33.18], [-4.93, -6.26, 32.78], [-3.08, -3.61, 32.73], [-2.82, -13.08, 43.35], [-0.65, -10.57, 43.21], [0.29, -14.44, 42.52], [7.66, -7.91, 42.36], [0.51, -11.73, 40.15], [-2.56, -13.1, 39.93], [-1.55, -1.2, 39.23], [0.61, -14.41, 39.04], [-1.32, -14.2, 36.88], [0.92, -11.76, 36.65], [-3.33, -11.57, 35.98], [-1.25, -1.14, 35.75], [2.19, -12.93, 33.4], [-1.07, -14.14, 33.33], [5.34, -6.06, 32.5], [-2.94, -11.5, 32.57], [2.4, -9.14, 43.35], [4.57, -6.64, 43.21], [5.51, -10.51, 42.52], [2.44, -11.84, 42.36], [5.73, -7.79, 40.15], [2.66, -9.17, 39.93], [-6.77, -5.14, 39.23], [5.83, -10.47, 39.04], [3.94, -10.3, 36.79], [6.04, -7.68, 36.75], [1.88, -7.62, 36.04], [-6.41, -5.17, 35.75], [7.07, -8.87, 33.86], [4.28, -10.42, 33.0], [0.14, -10.21, 32.91], [2.54, -7.64, 32.8]], "largest_force_eV_per_A": 0.013}, "notes_on_the_results": {"warnings": ["Ba₂HfS₄'s bare levels, and so the dipole, are those of its partly filled plane, and may be far from a real surface's. So may the line-up, where the crystals hardly bond.", "The Fermi level has reached r²SCAN's own conduction band, whose carriers hold it back, so the barriers are less sure. The edges are read just behind the relaxed atoms.", "A negative barrier's size isn't reliable, since the edges were corrected after the charge had settled, and the k-mesh misses the band's extremum. It means that there is little or no barrier, and that the other is about the gap.", "The joined cell has rearranged, moving an atom of S in Ba₂HfS₄ by 1.6 Å, and another search could end elsewhere."]}, "run_times": ["structure search with the learned potential PET-MAD and D3 (211 atoms): 408 s on 16 vCPUs (AMD EPYC).", "r²SCAN+rVV10 potentials and edges of a bulk crystal in our DFT code (7 atoms): 10 s on 16 vCPUs (AMD EPYC).", "HSE06 band edges of a bulk crystal in our DFT code (7 atoms): 9 s on 16 vCPUs (AMD EPYC).", "r²SCAN+rVV10 relaxation of a slab in our DFT code, 3 runs (64 to 211 atoms): 59 to 1,072 s each on 16 vCPUs (AMD EPYC).", "r²SCAN+rVV10 single point of a slab in our DFT code, 3 runs (64 to 211 atoms): 32 to 309 s each on 16 vCPUs (AMD EPYC)."]}